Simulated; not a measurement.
{"formula": "La5Ni2Ga3", "space_group": "Cmcm", "property": "Bader charges", "method": {"name": "r²SCAN, with Bader's analysis of the density", "program": "our DFT code", "known_error": "In our tests on over 100 crystals, our DFT code's and VASP's mean charges of an element differed by 0.01 e in the median, and by about 0.3 e at most, in perchlorates, where our DFT code's match a calculation with all the electrons."}, "notes": ["Sites are numbered by element in the order of the structure's list, and are given only where an element's atoms differ by 0.05 e or more.", "A Bader charge is not an oxidation state: in a salt it's usually smaller, and in an alloy it also counts how the atoms share the space.", "Our own script averages the atoms' charges, and gives any maximum of the density on a bond between two like atoms of a non-metal or metalloid to those atoms.", "Electrons between the atoms, as in an electride, count as an atom's unless the density has a maximum there."], "values": {"mean_charges_e": {"La": 1.0, "Ni": -0.84, "Ga": -1.1}, "charges_of_unlike_sites_e": {"La1": 1.26, "La2": 1.05, "La3": 0.82, "Ga1": -1.03, "Ga2": -1.14}, "mean_basin_volumes_Å3": {"La": 26.5, "Ni": 17.5, "Ga": 27.2}}, "structure": {"cell": {"a": 14.131, "b": 6.825, "c": 10.329}, "sites": [["La", "4c", 0, 0.1089, 0.25], ["La", "8e", 0.375, 0, 0], ["La", "8g", 0.2117, 0.7628, 0.25], ["Ni", "8f", 0, 0.1658, 0.5627], ["Ga", "4c", 0, 0.6096, 0.25], ["Ga", "8e", 0.149, 0, 0]], "relaxed_in": "r²SCAN", "starting_structure": "a guess, made by putting other elements into another crystal's structure, and relaxing or resizing it with learned potentials"}, "ground_state": {"method": "r²SCAN", "program": "our DFT code", "energy_above_hull_meV_per_atom": 0, "magnetic_order": "none"}, "run_times": {"this_property": ["Our DFT code, r²SCAN single point with Bader charges (20 atoms, 192 k-points): 27 s on 16 vCPUs (AMD EPYC)."]}}